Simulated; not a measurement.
{"series": "Adsorption of AlMe2Cl on H-ended (100) faces, beyond DFT", "what_changes": "the semiconductor", "about": "These values are gathered from the members' own records, and the series may have further members that aren't given here. A pair of members is compared in the methods that have both. The methods disagree on it if two put it in opposite orders, each by more than any stated margin, and it's otherwise too close to tell if one is within that margin. Signs are counted likewise. A percentage is null where the mean size is within the margin. Agreement between methods doesn't show that they're right.", "quantities": [{"quantity": "adsorption energy, in eV", "methods_and_checks": ["Plane-wave PAW DFT, with one adsorbate in a periodic slab's cell. A learned potential proposed the poses, r²SCAN+rVV10 relaxed the best, and the other functionals took its lowest structure, which they relaxed again on metals and left as it was elsewhere, so another form may be lower in them. Each value is for the lowest structure found in which the adsorbate stays whole, counted from the clean slab and the free adsorbate, and is negative for binding. A member that reacted in every start, or in effect in its lowest structure, is missing. Reactions weren't searched for and no barrier was calculated, so a member with no remark on a lower product may be only metastable too. Members can also differ in their cell, as each one's coverage shows, and unlike surfaces in their slab's thickness and in how fully they're ended. The methods beyond DFT are single points on r²SCAN+rVV10's structures. The RPA takes the whole slab and PBEsol's orbitals, and rSE adds renormalised single excitations. A CCSD(T)-corrected value is RPA+rSE's on the slab, or failing that r²SCAN+rVV10's, plus CCSD(T)'s difference from it on a capped cluster."], "members": [{"member": "diamond(100)-(2×1), with one H on each dimer atom", "note": "1.0 per nm²; no bond to the surface; counted from the monomer, though its vapour can be largely dimers; in r²SCAN+rVV10 its class is unchecked against measurements; in CCSD(T) its class is unchecked against measurements; a value beyond DFT has a doubt", "CCSD(T)-corrected": -0.39, "RPA+rSE": -0.42, "RPA": -0.3, "r²SCAN+rVV10": -0.46, "rev-vdW-DF2": -0.4, "RPBE-D3": -0.43, "HSE06-D3": -0.51, "ωB97M-V": -0.54}, {"member": "Si(100)-(2×1), with one H on each dimer atom", "note": "0.8 per nm²; Al partly bonded to the surface's H at 1.91 Å; counted from the monomer, though its vapour can be largely dimers; in r²SCAN+rVV10 its class is unchecked against measurements; in CCSD(T) its class is unchecked against measurements", "CCSD(T)-corrected": -0.58, "RPA+rSE": -0.61, "RPA": -0.46, "r²SCAN+rVV10": -0.59, "rev-vdW-DF2": -0.55, "RPBE-D3": -0.5, "HSE06-D3": -0.74, "ωB97M-V": -0.66}, {"member": "Si₀.₅Ge₀.₅(100)-(2×1), with one H on each dimer atom", "note": "0.8 per nm²; Al partly bonded to the surface's H at 1.90 Å; counted from the monomer, though its vapour can be largely dimers; in r²SCAN+rVV10 its class is unchecked against measurements; in RPA+rSE its class is unchecked against measurements", "RPA+rSE": -0.68, "RPA": -0.52, "r²SCAN+rVV10": -0.65, "rev-vdW-DF2": -0.6, "RPBE-D3": -0.57, "HSE06-D3": -0.79, "ωB97M-V": -0.7}, {"member": "Ge(100)-(2×1), with one H on each dimer atom", "note": "0.8 per nm²; Al partly bonded to the surface's H at 1.90 Å; counted from the monomer, though its vapour can be largely dimers; in r²SCAN+rVV10 its class is unchecked against measurements; in RPA+rSE its class is unchecked against measurements", "RPA+rSE": -0.7, "RPA": -0.55, "r²SCAN+rVV10": -0.68, "rev-vdW-DF2": -0.6, "RPBE-D3": -0.6, "HSE06-D3": -0.82, "ωB97M-V": -0.72}], "agreement": {"margin": 0.05, "all methods": {"on_each_member's_sign": {"agree": 4, "disagree": 0}, "on_each_pair's_order": {"agree": 3, "disagree": 0, "too_close_to_tell": 3}}, "RPA against RPA+rSE": {"on_each_member's_sign": {"agree": 4, "disagree": 0}, "on_each_pair's_order": {"agree": 5, "disagree": 0, "too_close_to_tell": 1}, "mean_difference": 0.145, "mean_absolute_difference_as_percent_of_the_mean_size": 24.1, "mean_absolute_difference_in_changes_between_members_as_percent_of_their_mean_size": 13.2}, "r²SCAN+rVV10 against RPA+rSE": {"on_each_member's_sign": {"agree": 4, "disagree": 0}, "on_each_pair's_order": {"agree": 5, "disagree": 0, "too_close_to_tell": 1}, "mean_difference": 0.0075, "mean_absolute_difference_as_percent_of_the_mean_size": 4.6, "mean_absolute_difference_in_changes_between_members_as_percent_of_their_mean_size": 23.1}, "rev-vdW-DF2 against RPA+rSE": {"on_each_member's_sign": {"agree": 4, "disagree": 0}, "on_each_pair's_order": {"agree": 3, "disagree": 0, "too_close_to_tell": 3}, "mean_difference": 0.065, "mean_absolute_difference_as_percent_of_the_mean_size": 10.8, "mean_absolute_difference_in_changes_between_members_as_percent_of_their_mean_size": 28.6}, "RPBE-D3 against RPA+rSE": {"on_each_member's_sign": {"agree": 4, "disagree": 0}, "on_each_pair's_order": {"agree": 5, "disagree": 0, "too_close_to_tell": 1}, "mean_difference": 0.0775, "mean_absolute_difference_as_percent_of_the_mean_size": 13.7, "mean_absolute_difference_in_changes_between_members_as_percent_of_their_mean_size": 40.7}, "HSE06-D3 against RPA+rSE": {"on_each_member's_sign": {"agree": 4, "disagree": 0}, "on_each_pair's_order": {"agree": 4, "disagree": 0, "too_close_to_tell": 2}, "mean_difference": -0.113, "mean_absolute_difference_as_percent_of_the_mean_size": 18.7, "mean_absolute_difference_in_changes_between_members_as_percent_of_their_mean_size": 14.3}, "ωB97M-V against RPA+rSE": {"on_each_member's_sign": {"agree": 4, "disagree": 0}, "on_each_pair's_order": {"agree": 4, "disagree": 0, "too_close_to_tell": 2}, "mean_difference": -0.0525, "mean_absolute_difference_as_percent_of_the_mean_size": 8.7, "mean_absolute_difference_in_changes_between_members_as_percent_of_their_mean_size": 36.3}, "CCSD(T)-corrected against RPA+rSE": {"on_each_member's_sign": {"agree": 2, "disagree": 0}, "on_each_pair's_order": {"agree": 1, "disagree": 0}, "mean_difference": 0.03, "mean_absolute_difference_as_percent_of_the_mean_size": 5.8, "mean_absolute_difference_in_changes_between_members_as_percent_of_their_mean_size": 0.0}}}]}